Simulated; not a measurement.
{"formula": "Mg2Zr2C", "space_group": "R-3m", "property": "plasma frequency and Fermi velocity", "method": {"name": "r²SCAN", "program": "The DFT code and BoltzTraP2 26.3.1", "known_error": "In our tests on 28 metals, its plasma frequencies missed the measured ones by 13% in the median and were mostly too high, most of all in the magnets Fe and FeSn, at 1.7 and 2.6 times the measured."}, "notes": ["BoltzTraP2 interpolated the bands from 515 irreducible k-points. The sums over the Fermi surface are at 300 K, without spin–orbit coupling. The plasma frequency is Drude's, unscreened. All electrons are taken to have one mean free path λ, which isn't calculated. Correlations that make electrons heavier are left out."], "structure": {"cell": {"a": 3.318, "c": 31.285}, "sites": [["Mg", "6c", 0, 0, 0.2082], ["Zr", "6c", 0, 0, 0.3733], ["C", "3a", 0, 0, 0]], "relaxed_in": "r²SCAN", "starting_structure": "a guess, made by putting other elements into another crystal's structure, and relaxing or resizing it with learned potentials"}, "values": {"plasma_frequency_eV": 3.29, "rms_fermi_velocity_1e5_m_per_s": 4.47, "resistivity_times_mean_free_path_1e-16_ohm_m2": 22.5, "lowest_plasma_frequency_eV": 2.55, "highest_plasma_frequency_eV": 3.6, "resistivity_times_mean_free_path_along_best_axis_1e-16_ohm_m2": 18.7, "resistivity_times_mean_free_path_along_worst_axis_1e-16_ohm_m2": 37.8}, "ground_state": {"method": "r²SCAN", "program": "dft", "energy_above_hull_meV_per_atom": 2, "magnetic_order": "none"}, "notes_on_the_results": {"notes": ["The plasma frequency is 3.60 eV in the ab plane and 2.55 along c, with a root mean square of 3.29. On their own k-mesh, these sums have 0.41 states per eV and atom at the Fermi level.", "The resistivity times λ is 18.7 × 10⁻¹⁶ Ω m² in the ab plane and 37.8 along c, with a harmonic mean of 22.5."]}, "run_times": {"this_property": ["r²SCAN single point with band energies, 4 runs (5 atoms, 432 k-points): from 13 s (bands at 88 k-points) to 17 s (bands at 198 k-points) on 4 vCPUs (AMD EPYC), summing to 59 s.", "r²SCAN single point with band energies (5 atoms, 432 k-points, bands at 515 k-points): 11 s on 16 vCPUs (AMD EPYC).", "BoltzTraP2, band interpolation and Boltzmann transport, 3 runs (5 atoms, 2 bands): from 3 s (88 irreducible k-points) to 4 s (515 irreducible k-points) on 4 vCPUs (AMD EPYC), summing to 11 s.", "Together these used 7.6 vCPU-minutes."]}}